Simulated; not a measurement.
{"formula": "Mg2ScO2(BO3)", "space_group": "Pbam", "property": "infrared spectrum", "method": {"name": "r²SCAN, from the harmonic vibrations at Γ and the Born charges", "program": "dft", "known_error": "In our tests of r²SCAN on 200 measured infrared and Raman lines of 41 crystals, half of the frequencies were within 1.6% and nine in ten within 7%, soft ones worst, but no intensity was compared with a measurement."}, "notes": ["By symmetry, the optical modes are 16Ag + 16B1g + 8B2g + 8B3g, seen in Raman spectra alone; 9B1u + 19B2u + 19B3u, seen in infrared spectra alone; and 10Au, seen in neither.", "Only a few kinds of bond are examined in naming a mode's motion, so it may also stretch others.", "The lines are at their harmonic, transverse frequencies. Stability away from Γ wasn't calculated. Intensities are areas, averaged over directions and for a mole of the formula as it's written. A relative one has the largest as 100, and is null where symmetry forbids the line. Brackets give the direction of the field that is absorbed. Only the main shares of the kinetic energy are given.", "The remaining notes are on the crystal's structure and ground state.", "The gap in r²SCAN is typically 20 to 30% too narrow, by our tests."], "structure": {"cell": {"a": 9.385, "b": 12.423, "c": 3.089}, "sites": [["Mg", "2a", 0, 0, 0], ["Mg", "2d", 0, 0.5, 0.5], ["Mg", "4g", 0.0048, 0.283, 0], ["Sc", "4h", 0.2379, 0.1184, 0.5], ["B", "4h", 0.2215, 0.8603, 0.5], ["O", "4g", 0.1026, 0.1431, 0], ["O", "4g", 0.1125, 0.5772, 0], ["O", "4h", 0.1312, 0.356, 0.5], ["O", "4h", 0.1437, 0.7651, 0.5], ["O", "4h", 0.148, 0.957, 0.5]], "relaxed_in": "r²SCAN", "starting_structure": "a guess, made by putting other elements into another crystal's structure, and relaxing or resizing it with learned potentials"}, "values": {"infrared_active_lines": 47, "strongest_line_cm-1": 1234, "its_intensity_km_per_mol": 1375, "total_intensity_km_per_mol": 7431, "highest_polar_longitudinal_frequency_cm-1": 1352, "lines": [{"frequency_cm-1": 94, "symmetry": "Au", "relative_intensity": null, "raman_active": false, "kinetic_energy": "O 39%, Sc 35%, Mg 25%"}, {"frequency_cm-1": 106, "symmetry": "B2g", "relative_intensity": null, "raman_active": true, "kinetic_energy": "Sc 41%, O 38%, Mg 19%"}, {"frequency_cm-1": 140, "symmetry": "B2u (∥ b)", "relative_intensity": 1, "raman_active": false, "kinetic_energy": "Sc 36%, Mg 35%, O 28%"}, {"frequency_cm-1": 141, "symmetry": "Au", "relative_intensity": null, "raman_active": false, "kinetic_energy": "Mg 50%, O 38%"}, {"frequency_cm-1": 147, "symmetry": "B3g", "relative_intensity": null, "raman_active": true, "kinetic_energy": "Sc 67%, O 28%"}, {"frequency_cm-1": 157, "symmetry": "B2u (∥ b)", "relative_intensity": 0, "raman_active": false, "kinetic_energy": "Mg 37%, O 30%, Sc 30%"}, {"frequency_cm-1": 160, "symmetry": "Ag", "relative_intensity": null, "raman_active": true, "kinetic_energy": "O 42%, Mg 31%, Sc 20%"}, {"frequency_cm-1": 162, "symmetry": "B3u (∥ a)", "relative_intensity": 0, "raman_active": false, "kinetic_energy": "Mg 50%, Sc 34%"}, {"frequency_cm-1": 163, "symmetry": "B1u (∥ c)", "relative_intensity": 2, "raman_active": false, "kinetic_energy": "Mg 50%, O 31%, Sc 19%"}, {"frequency_cm-1": 173, "symmetry": "B3g", "relative_intensity": null, "raman_active": true, "kinetic_energy": "Mg 52%, O 41%"}, {"frequency_cm-1": 179, "symmetry": "Ag", "relative_intensity": null, "raman_active": true, "kinetic_energy": "Sc 63%, O 29%"}, {"frequency_cm-1": 186, "symmetry": "B3u (∥ a)", "relative_intensity": 0, "raman_active": false, "kinetic_energy": "Mg 51%, O 28%, Sc 19%"}, {"frequency_cm-1": 187, "symmetry": "B2g", "relative_intensity": null, "raman_active": true, "kinetic_energy": "Sc 34%, O 32%, Mg 26%"}, {"frequency_cm-1": 202, "symmetry": "Au", "relative_intensity": null, "raman_active": false, "kinetic_energy": "O 44%, Sc 25%, Mg 21%"}, {"frequency_cm-1": 205, "symmetry": "B1g", "relative_intensity": null, "raman_active": true, "kinetic_energy": "Sc 47%, Mg 30%, O 21%"}, {"frequency_cm-1": 208, "symmetry": "B1u (∥ c)", "relative_intensity": 4, "raman_active": false, "kinetic_energy": "Mg 37%, Sc 34%, O 28%"}, {"frequency_cm-1": 219, "symmetry": "B3g", "relative_intensity": null, "raman_active": true, "kinetic_energy": "O 71%, B 18%", "motion": "shifts BO₃ groups"}, {"frequency_cm-1": 219, "symmetry": "B2u (∥ b)", "relative_intensity": 0, "raman_active": false, "kinetic_energy": "Mg 48%, O 32%"}, {"frequency_cm-1": 222, "symmetry": "B1u (∥ c)", "relative_intensity": 2, "raman_active": false, "kinetic_energy": "Mg 50%, O 39%"}, {"frequency_cm-1": 223, "symmetry": "Au", "relative_intensity": null, "raman_active": false, "kinetic_energy": "Mg 58%, O 35%"}, {"frequency_cm-1": 231, "symmetry": "Ag", "relative_intensity": null, "raman_active": true, "kinetic_energy": "Mg 39%, O 37%, Sc 20%"}, {"frequency_cm-1": 237, "symmetry": "B1g", "relative_intensity": null, "raman_active": true, "kinetic_energy": "O 56%, Mg 19%, Sc 19%"}, {"frequency_cm-1": 240, "symmetry": "Au", "relative_intensity": null, "raman_active": false, "kinetic_energy": "Mg 47%, O 40%"}, {"frequency_cm-1": 240, "symmetry": "B2g", "relative_intensity": null, "raman_active": true, "kinetic_energy": "O 87%", "motion": "turns BO₃ groups"}, {"frequency_cm-1": 246, "symmetry": "B3u (∥ a)", "relative_intensity": 2, "raman_active": false, "kinetic_energy": "O 46%, Mg 43%"}, {"frequency_cm-1": 248, "symmetry": "B1u (∥ c)", "relative_intensity": 8, "raman_active": false, "kinetic_energy": "O 63%, Mg 36%", "motion": "turns BO₃ groups"}, {"frequency_cm-1": 251, "symmetry": "B2g", "relative_intensity": null, "raman_active": true, "kinetic_energy": "O 82%", "motion": "turns BO₃ groups"}, {"frequency_cm-1": 258, "symmetry": "B3g", "relative_intensity": null, "raman_active": true, "kinetic_energy": "O 98%", "motion": "turns BO₃ groups"}, {"frequency_cm-1": 260, "symmetry": "B3u (∥ a)", "relative_intensity": 2, "raman_active": false, "kinetic_energy": "Sc 36%, Mg 30%, O 28%"}, {"frequency_cm-1": 266, "symmetry": "Ag", "relative_intensity": null, "raman_active": true, "kinetic_energy": "O 75%, Sc 19%"}, {"frequency_cm-1": 268, "symmetry": "B1g", "relative_intensity": null, "raman_active": true, "kinetic_energy": "Sc 61%, O 32%"}, {"frequency_cm-1": 280, "symmetry": "B1u (∥ c)", "relative_intensity": 28, "raman_active": false, "kinetic_energy": "O 47%, Mg 45%", "motion": "stretches Mg–O"}, {"frequency_cm-1": 281, "symmetry": "B3u (∥ a)", "relative_intensity": 4, "raman_active": false, "kinetic_energy": "Mg 48%, O 44%", "motion": "stretches Mg–O"}, {"frequency_cm-1": 281, "symmetry": "B2g", "relative_intensity": null, "raman_active": true, "kinetic_energy": "O 55%, Mg 40%", "motion": "stretches Mg–O"}, {"frequency_cm-1": 284, "symmetry": "B2u (∥ b)", "relative_intensity": 12, "raman_active": false, "kinetic_energy": "O 57%, Mg 37%", "motion": "stretches Mg–O"}, {"frequency_cm-1": 285, "symmetry": "B1g", "relative_intensity": null, "raman_active": true, "kinetic_energy": "O 67%, B 15%", "motion": "shifts BO₃ groups"}, {"frequency_cm-1": 286, "symmetry": "B3g", "relative_intensity": null, "raman_active": true, "kinetic_energy": "O 58%, Mg 41%", "motion": "turns BO₃ groups"}, {"frequency_cm-1": 287, "symmetry": "Au", "relative_intensity": null, "raman_active": false, "kinetic_energy": "O 59%, Mg 40%", "motion": "turns BO₃ groups"}, {"frequency_cm-1": 299, "symmetry": "Au", "relative_intensity": null, "raman_active": false, "kinetic_energy": "O 53%, Mg 44%", "motion": "stretches Mg–O"}, {"frequency_cm-1": 301, "symmetry": "B1u (∥ c)", "relative_intensity": 3, "raman_active": false, "kinetic_energy": "O 58%, Mg 42%", "motion": "turns BO₃ groups"}, {"frequency_cm-1": 310, "symmetry": "B2u (∥ b)", "relative_intensity": 0, "raman_active": false, "kinetic_energy": "O 54%, Mg 35%", "motion": "stretches Mg–O"}, {"frequency_cm-1": 319, "symmetry": "Ag", "relative_intensity": null, "raman_active": true, "kinetic_energy": "O 48%, Mg 44%", "motion": "stretches Mg–O"}, {"frequency_cm-1": 327, "symmetry": "B1g", "relative_intensity": null, "raman_active": true, "kinetic_energy": "O 72%, Mg 26%", "motion": "stretches Mg–O"}, {"frequency_cm-1": 330, "symmetry": "B3u (∥ a)", "relative_intensity": 21, "raman_active": false, "kinetic_energy": "Mg 48%, O 47%", "motion": "stretches Mg–O"}, {"frequency_cm-1": 342, "symmetry": "B3u (∥ a)", "relative_intensity": 17, "raman_active": false, "kinetic_energy": "Mg 62%, O 35%", "motion": "stretches Mg–O"}, {"frequency_cm-1": 346, "symmetry": "B2u (∥ b)", "relative_intensity": 0, "raman_active": false, "kinetic_energy": "Mg 78%, O 22%"}, {"frequency_cm-1": 361, "symmetry": "B2u (∥ b)", "relative_intensity": 0, "raman_active": false, "kinetic_energy": "Mg 60%, O 22%"}, {"frequency_cm-1": 366, "symmetry": "B3g", "relative_intensity": null, "raman_active": true, "kinetic_energy": "O 92%", "motion": "stretches Sc–O"}, {"frequency_cm-1": 369, "symmetry": "B2g", "relative_intensity": null, "raman_active": true, "kinetic_energy": "O 94%", "motion": "stretches Sc–O"}, {"frequency_cm-1": 374, "symmetry": "Ag", "relative_intensity": null, "raman_active": true, "kinetic_energy": "O 54%, Mg 26%, Sc 19%"}, {"frequency_cm-1": 390, "symmetry": "B3u (∥ a)", "relative_intensity": 0, "raman_active": false, "kinetic_energy": "Mg 57%, O 34%"}, {"frequency_cm-1": 396, "symmetry": "Au", "relative_intensity": null, "raman_active": false, "kinetic_energy": "O 80%", "motion": "stretches Mg–O and Sc–O"}, {"frequency_cm-1": 398, "symmetry": "B1u (∥ c)", "relative_intensity": 66, "raman_active": false, "kinetic_energy": "O 80%", "motion": "stretches Mg–O and Sc–O"}, {"frequency_cm-1": 401, "symmetry": "B1g", "relative_intensity": null, "raman_active": true, "kinetic_energy": "Mg 48%, O 27%, Sc 24%"}, {"frequency_cm-1": 406, "symmetry": "B1g", "relative_intensity": null, "raman_active": true, "kinetic_energy": "O 85%"}, {"frequency_cm-1": 407, "symmetry": "B2u (∥ b)", "relative_intensity": 56, "raman_active": false, "kinetic_energy": "O 63%, Sc 22%", "motion": "stretches Sc–O"}, {"frequency_cm-1": 410, "symmetry": "Ag", "relative_intensity": null, "raman_active": true, "kinetic_energy": "O 73%, Sc 17%", "motion": "stretches Sc–O"}, {"frequency_cm-1": 421, "symmetry": "B3u (∥ a)", "relative_intensity": 5, "raman_active": false, "kinetic_energy": "O 66%, Mg 22%"}, {"frequency_cm-1": 427, "symmetry": "B1g", "relative_intensity": null, "raman_active": true, "kinetic_energy": "O 84%", "motion": "stretches Mg–O"}, {"frequency_cm-1": 428, "symmetry": "B2u (∥ b)", "relative_intensity": 0, "raman_active": false, "kinetic_energy": "Mg 54%, O 36%", "motion": "stretches Mg–O"}, {"frequency_cm-1": 440, "symmetry": "B2u (∥ b)", "relative_intensity": 7, "raman_active": false, "kinetic_energy": "Mg 52%, O 44%", "motion": "stretches Mg–O"}, {"frequency_cm-1": 446, "symmetry": "Ag", "relative_intensity": null, "raman_active": true, "kinetic_energy": "O 79%, Mg 16%", "motion": "stretches Mg–O"}, {"frequency_cm-1": 446, "symmetry": "B2u (∥ b)", "relative_intensity": 0, "raman_active": false, "kinetic_energy": "O 51%, Mg 45%", "motion": "stretches Mg–O"}, {"frequency_cm-1": 450, "symmetry": "B3u (∥ a)", "relative_intensity": 49, "raman_active": false, "kinetic_energy": "O 61%, Mg 37%", "motion": "stretches Mg–O"}, {"frequency_cm-1": 458, "symmetry": "B2g", "relative_intensity": null, "raman_active": true, "kinetic_energy": "O 90%", "motion": "stretches Sc–O"}, {"frequency_cm-1": 460, "symmetry": "B3g", "relative_intensity": null, "raman_active": true, "kinetic_energy": "O 91%", "motion": "stretches Sc–O"}, {"frequency_cm-1": 462, "symmetry": "B1u (∥ c)", "relative_intensity": 19, "raman_active": false, "kinetic_energy": "O 91%", "motion": "stretches Sc–O"}, {"frequency_cm-1": 464, "symmetry": "Au", "relative_intensity": null, "raman_active": false, "kinetic_energy": "O 91%", "motion": "stretches Sc–O"}, {"frequency_cm-1": 496, "symmetry": "B3u (∥ a)", "relative_intensity": 9, "raman_active": false, "kinetic_energy": "O 59%, Mg 32%", "motion": "stretches Mg–O"}, {"frequency_cm-1": 500, "symmetry": "B2u (∥ b)", "relative_intensity": 17, "raman_active": false, "kinetic_energy": "O 59%, Mg 20%, Sc 18%", "motion": "stretches Mg–O"}, {"frequency_cm-1": 515, "symmetry": "Ag", "relative_intensity": null, "raman_active": true, "kinetic_energy": "O 69%, Mg 19%", "motion": "stretches Mg–O"}, {"frequency_cm-1": 533, "symmetry": "B3u (∥ a)", "relative_intensity": 2, "raman_active": false, "kinetic_energy": "Mg 47%, Sc 34%, O 18%"}, {"frequency_cm-1": 545, "symmetry": "B1g", "relative_intensity": null, "raman_active": true, "kinetic_energy": "O 61%, Sc 23%", "motion": "stretches Sc–O and Mg–O"}, {"frequency_cm-1": 548, "symmetry": "B2u (∥ b)", "relative_intensity": 7, "raman_active": false, "kinetic_energy": "O 64%, Mg 27%", "motion": "stretches Mg–O"}, {"frequency_cm-1": 557, "symmetry": "Ag", "relative_intensity": null, "raman_active": true, "kinetic_energy": "O 80%", "motion": "stretches Sc–O"}, {"frequency_cm-1": 566, "symmetry": "B3u (∥ a)", "relative_intensity": 0, "raman_active": false, "kinetic_energy": "O 63%, Mg 27%", "motion": "stretches Mg–O"}, {"frequency_cm-1": 597, "symmetry": "Ag", "relative_intensity": null, "raman_active": true, "kinetic_energy": "O 89%", "motion": "stretches Mg–O and Sc–O"}, {"frequency_cm-1": 601, "symmetry": "B1g", "relative_intensity": null, "raman_active": true, "kinetic_energy": "O 88%", "motion": "stretches Sc–O and Mg–O"}, {"frequency_cm-1": 609, "symmetry": "B2u (∥ b)", "relative_intensity": 0, "raman_active": false, "kinetic_energy": "O 88%", "motion": "bends BO₃ groups"}, {"frequency_cm-1": 620, "symmetry": "B3u (∥ a)", "relative_intensity": 0, "raman_active": false, "kinetic_energy": "O 90%", "motion": "bends BO₃ groups"}, {"frequency_cm-1": 625, "symmetry": "B1g", "relative_intensity": null, "raman_active": true, "kinetic_energy": "O 89%", "motion": "bends BO₃ groups"}, {"frequency_cm-1": 630, "symmetry": "B3u (∥ a)", "relative_intensity": 3, "raman_active": false, "kinetic_energy": "O 87%", "motion": "stretches Mg–O and Sc–O"}, {"frequency_cm-1": 637, "symmetry": "Ag", "relative_intensity": null, "raman_active": true, "kinetic_energy": "O 79%", "motion": "bends BO₃ groups"}, {"frequency_cm-1": 641, "symmetry": "B1g", "relative_intensity": null, "raman_active": true, "kinetic_energy": "O 71%, Mg 22%", "motion": "stretches Mg–O"}, {"frequency_cm-1": 666, "symmetry": "B2u (∥ b)", "relative_intensity": 1, "raman_active": false, "kinetic_energy": "O 84%"}, {"frequency_cm-1": 671, "symmetry": "B1g", "relative_intensity": null, "raman_active": true, "kinetic_energy": "O 91%", "motion": "bends BO₃ groups"}, {"frequency_cm-1": 673, "symmetry": "Ag", "relative_intensity": null, "raman_active": true, "kinetic_energy": "O 95%", "motion": "bends BO₃ groups"}, {"frequency_cm-1": 675, "symmetry": "B3u (∥ a)", "relative_intensity": 0, "raman_active": false, "kinetic_energy": "O 87%", "motion": "bends BO₃ groups"}, {"frequency_cm-1": 708, "symmetry": "B2u (∥ b)", "relative_intensity": 0, "raman_active": false, "kinetic_energy": "O 75%, Mg 21%", "motion": "stretches Mg–O and Sc–O"}, {"frequency_cm-1": 714, "symmetry": "B3g", "relative_intensity": null, "raman_active": true, "kinetic_energy": "B 79%, O 21%", "motion": "bends BO₃ groups"}, {"frequency_cm-1": 714, "symmetry": "Au", "relative_intensity": null, "raman_active": false, "kinetic_energy": "B 79%, O 21%", "motion": "bends BO₃ groups"}, {"frequency_cm-1": 714, "symmetry": "B1u (∥ c)", "relative_intensity": 15, "raman_active": false, "kinetic_energy": "B 79%, O 21%", "motion": "bends BO₃ groups"}, {"frequency_cm-1": 714, "symmetry": "B2g", "relative_intensity": null, "raman_active": true, "kinetic_energy": "B 79%, O 21%", "motion": "bends BO₃ groups"}, {"frequency_cm-1": 942, "symmetry": "Ag", "relative_intensity": null, "raman_active": true, "kinetic_energy": "O 100%", "motion": "stretches B–O symmetrically"}, {"frequency_cm-1": 942, "symmetry": "B2u (∥ b)", "relative_intensity": 0, "raman_active": false, "kinetic_energy": "O 98%", "motion": "stretches B–O symmetrically"}, {"frequency_cm-1": 943, "symmetry": "B1g", "relative_intensity": null, "raman_active": true, "kinetic_energy": "O 98%", "motion": "stretches B–O symmetrically"}, {"frequency_cm-1": 948, "symmetry": "B3u (∥ a)", "relative_intensity": 0, "raman_active": false, "kinetic_energy": "O 98%", "motion": "stretches B–O symmetrically"}, {"frequency_cm-1": 1228, "symmetry": "Ag", "relative_intensity": null, "raman_active": true, "kinetic_energy": "B 75%, O 24%", "motion": "stretches B–O antisymmetrically"}, {"frequency_cm-1": 1234, "symmetry": "B2u (∥ b)", "relative_intensity": 100, "raman_active": false, "kinetic_energy": "B 76%, O 23%", "motion": "stretches B–O antisymmetrically"}, {"frequency_cm-1": 1240, "symmetry": "B3u (∥ a)", "relative_intensity": 56, "raman_active": false, "kinetic_energy": "B 75%, O 24%", "motion": "stretches B–O antisymmetrically"}, {"frequency_cm-1": 1292, "symmetry": "B2u (∥ b)", "relative_intensity": 0, "raman_active": false, "kinetic_energy": "B 72%, O 28%", "motion": "stretches B–O antisymmetrically"}, {"frequency_cm-1": 1293, "symmetry": "Ag", "relative_intensity": null, "raman_active": true, "kinetic_energy": "B 73%, O 26%", "motion": "stretches B–O antisymmetrically"}, {"frequency_cm-1": 1316, "symmetry": "B3u (∥ a)", "relative_intensity": 15, "raman_active": false, "kinetic_energy": "B 72%, O 27%", "motion": "stretches B–O antisymmetrically"}, {"frequency_cm-1": 1317, "symmetry": "B1g", "relative_intensity": null, "raman_active": true, "kinetic_energy": "B 72%, O 27%", "motion": "stretches B–O antisymmetrically"}, {"frequency_cm-1": 1328, "symmetry": "B1g", "relative_intensity": null, "raman_active": true, "kinetic_energy": "B 71%, O 29%", "motion": "stretches B–O antisymmetrically"}]}, "ground_state": {"method": "r²SCAN", "program": "dft", "energy_above_hull_meV_per_atom": 1, "magnetic_order": "none"}, "notes_on_the_results": {"notes": ["The Born charges, as means over directions and each element's atoms, are 2.13 for Mg, 3.61 for Sc, 2.13 for B and −2.00 for O. A line's dipole needn't follow from the mean Born charges, since their principal values run from 2.93 to 4.48 for Sc, from 0.78 to 3.10 for B and from −2.80 to −1.26 for O."]}, "run_times": {"this_property": ["r²SCAN DFPT Γ-point phonons, permittivity and Born charges with their ground state (36 atoms, 24 k-points, further k-points of its own for the field's response): 2.6 min on 16 vCPUs (Intel Xeon)."]}}